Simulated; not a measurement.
{"formula": "CrRh2O6", "space_group": "P4_2/mnm", "property": "Bader charges", "method": {"name": "r²SCAN, with Bader's analysis of the density", "program": "our DFT code", "known_error": "In our tests on over 100 crystals, our DFT code's and VASP's mean charges of an element differed by 0.01 e in the median, and by about 0.3 e at most, in perchlorates, where our DFT code's match a calculation with all the electrons."}, "notes": ["A Bader charge is not an oxidation state: in a salt it's usually smaller, and in an alloy it also counts how the atoms share the space.", "Our own script averages the atoms' charges, and gives any maximum of the density on a bond between two like atoms of a non-metal or metalloid to those atoms.", "Electrons between the atoms, as in an electride, count as an atom's unless the density has a maximum there.", "The remaining notes are on the crystal's structure and ground state.", "Without a U, r²SCAN can turn an insulating oxide or halide with moments into a metal.", "r²SCAN can give a metal moments that are too large, or that the real one lacks, and can choose the wrong order."], "caution": "The crystal's structure or ground state is in some doubt; see the notes after the results.", "values": {"mean_charges_e": {"Cr": 2.07, "Rh": 1.71, "O": -0.91}, "mean_basin_volumes_Å3": {"Cr": 6.9, "Rh": 10.6, "O": 10.4}}, "structure": {"cell": {"a": 4.468, "c": 9.085}, "sites": [["Cr", "2a", 0, 0, 0], ["Rh", "4e", 0, 0, 0.3324], ["O", "4f", 0.2996, 0.2996, 0], ["O", "8j", 0.3076, 0.3076, 0.3383]], "relaxed_in": "r²SCAN", "starting_structure": "a guess, made by putting other elements into another crystal's structure, and relaxing or resizing it with learned potentials"}, "ground_state": {"method": "r²SCAN", "program": "our DFT code", "energy_above_hull_meV_per_atom": 0, "magnetic_order": "ferrimagnetic"}, "notes_on_the_results": {"notes": ["The remaining notes are on the crystal's structure and ground state.", "The ground state leaves out spin–orbit coupling, which is strong on Rh, and can change or remove the moments, and with them the order and any gap."]}, "run_times": {"this_property": ["Our DFT code, r²SCAN single point with Bader charges (18 atoms, 512 k-points, spin-polarised): 29 s on 16 vCPUs (AMD EPYC)."]}}